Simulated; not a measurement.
{"series": "Reactions of MoO2F2 in the gas: addition at Mo–O", "what_changes": "the other molecule", "about": "These values are gathered from the members' own records, and the series may have further members that aren't given here. A pair of members is compared in the methods that have both. The methods disagree on it if two put it in opposite orders, each by more than any stated margin, and it's otherwise too close to tell if one is within that margin. Signs are counted likewise. A percentage is null where the mean size is within the margin. Agreement between methods doesn't show that they're right.", "quantities": [{"quantity": "the reaction's enthalpy at 298 K, in kJ/mol", "methods_and_checks": ["Single points in def2-TZVPD in PySCF, on ωB97X-D3(BJ) structures (or in a few cases ωB97X-V's) that the learned potential OrbMol-v2 proposed, with harmonic thermal terms. Each is one reaction of free molecules in the gas, which was listed by rule, and the pair may react faster in another way. Against measurements on small molecules, ωB97M-V missed three of our five marks. Its reaction enthalpies are off by 7 kJ/mol on average (8%) in 27 cases with no transition metal, which passed, and by 20 (24%) in 14 with one, which missed. Its 16 rates of abstraction are off threefold on average, which passed. Its 12 other rates are off twentyfold, and their changes between like cases by 106%, which missed. The worst are its only two of transition metals: Ti(NMe2)4 with NH3 is ten million times too slow, for no known reason, and Fe(CO)4 with H2, which changes spin, 20,000 times too fast. Its 20 activation energies are off by 7 kJ/mol (42%), which missed. In that order CCSD(T), which lacks that Ti case, is off by 6%, 16%, elevenfold, eightfold and 21%. Four more cases have no calculated rate. Nearly all the rates are of silanes and germanes, and none is of Mo, W, Ru, Rh or Ir, nor of an exchange between centres, a silylation, an addition to an oxo or a transfer of O."], "members": [{"member": "MoO2F2 + BCl3 → MoO(BCl2O)ClF2", "note": "Its own record has doubts.", "ωB97M-V": -74.5, "PW6B95-D3(BJ)": -79.1, "PBE0-D3(BJ)": -76.0, "r²SCAN-D4": -90.0}, {"member": "MoO2F2 + CH3OH → MoO(CH3O)(OH)F2", "note": "Its own record has doubts.", "ωB97M-V": -45.4, "PW6B95-D3(BJ)": -46.7, "PBE0-D3(BJ)": -48.7, "r²SCAN-D4": -63.1}, {"member": "MoO2F2 + H2 → MoH(O)(OH)F2", "note": "Its own record has doubts.", "ωB97M-V": 45.0, "PW6B95-D3(BJ)": 52.7, "PBE0-D3(BJ)": 45.5, "r²SCAN-D4": 54.9}, {"member": "MoO2F2 + H2O → MoO(OH)2F2", "note": "Its own record has doubts.", "ωB97M-V": -16.5, "PW6B95-D3(BJ)": -14.7, "PBE0-D3(BJ)": -17.2, "r²SCAN-D4": -30.4}, {"member": "MoO2F2 + HCl → MoO(OH)ClF2", "note": "Its own record has doubts.", "ωB97M-V": -21.8, "PW6B95-D3(BJ)": -25.4, "PBE0-D3(BJ)": -29.0, "r²SCAN-D4": -38.2}, {"member": "MoO2F2 + HI → MoO(OH)F2I", "note": "Its own record has doubts.", "ωB97M-V": -18.7, "PW6B95-D3(BJ)": -25.4, "PBE0-D3(BJ)": -29.1, "r²SCAN-D4": -32.4}, {"member": "MoO2F2 + N2H4 → MoO(NH2NH)(OH)F2", "note": "Its own record has doubts.", "ωB97M-V": -52.4, "PW6B95-D3(BJ)": -56.6, "PBE0-D3(BJ)": -58.4, "r²SCAN-D4": -65.7}, {"member": "MoO2F2 + Si2H6 → MoO(SiH3O)(SiH3)F2", "note": "Its own record has doubts.", "ωB97M-V": -70.7, "PW6B95-D3(BJ)": -65.1, "PBE0-D3(BJ)": -55.7, "r²SCAN-D4": -52.7}, {"member": "MoO2F2 + SiH2Cl2 → MoO(SiH2ClO)ClF2", "note": "Its own record has doubts.", "ωB97M-V": -46.6, "PW6B95-D3(BJ)": -51.6, "PBE0-D3(BJ)": -47.9, "r²SCAN-D4": -60.8}, {"member": "MoO2F2 + SiH4 → MoH(O)(SiH3O)F2", "note": "Its own record has doubts.", "ωB97M-V": -44.5, "PW6B95-D3(BJ)": -39.3, "PBE0-D3(BJ)": -39.0, "r²SCAN-D4": -38.0}, {"member": "MoO2F2 + SiH4 → MoO(SiH3)(OH)F2", "note": "Its own record has doubts.", "ωB97M-V": 39.7, "PW6B95-D3(BJ)": 42.2, "PBE0-D3(BJ)": 36.6, "r²SCAN-D4": 49.2}], "agreement": {"margin": 4.0, "all methods": {"on_each_member's_sign": {"agree": 11, "disagree": 0}, "on_each_pair's_order": {"agree": 44, "disagree": 3, "too_close_to_tell": 8}}, "PW6B95-D3(BJ) against ωB97M-V": {"on_each_member's_sign": {"agree": 11, "disagree": 0}, "on_each_pair's_order": {"agree": 49, "disagree": 0, "too_close_to_tell": 6}, "mean_difference": -0.236, "mean_absolute_difference_as_percent_of_the_mean_size": 10.1, "mean_absolute_difference_in_changes_between_members_as_percent_of_their_mean_size": 13.3}, "PBE0-D3(BJ) against ωB97M-V": {"on_each_member's_sign": {"agree": 11, "disagree": 0}, "on_each_pair's_order": {"agree": 48, "disagree": 0, "too_close_to_tell": 7}, "mean_difference": -1.14, "mean_absolute_difference_as_percent_of_the_mean_size": 11.5, "mean_absolute_difference_in_changes_between_members_as_percent_of_their_mean_size": 16.7}, "r²SCAN-D4 against ωB97M-V": {"on_each_member's_sign": {"agree": 11, "disagree": 0}, "on_each_pair's_order": {"agree": 44, "disagree": 3, "too_close_to_tell": 8}, "mean_difference": -5.53, "mean_absolute_difference_as_percent_of_the_mean_size": 31.2, "mean_absolute_difference_in_changes_between_members_as_percent_of_their_mean_size": 32.7}}}, {"quantity": "the enthalpy of the fastest path's highest saddle over the free reactants at 298 K, in kJ/mol", "methods_and_checks": ["Single points in def2-TZVPD in PySCF, on ωB97X-D3(BJ) structures (or in a few cases ωB97X-V's) that the learned potential OrbMol-v2 proposed, with harmonic thermal terms. Each is one reaction of free molecules in the gas, which was listed by rule, and the pair may react faster in another way. Against measurements on small molecules, ωB97M-V missed three of our five marks. Its reaction enthalpies are off by 7 kJ/mol on average (8%) in 27 cases with no transition metal, which passed, and by 20 (24%) in 14 with one, which missed. Its 16 rates of abstraction are off threefold on average, which passed. Its 12 other rates are off twentyfold, and their changes between like cases by 106%, which missed. The worst are its only two of transition metals: Ti(NMe2)4 with NH3 is ten million times too slow, for no known reason, and Fe(CO)4 with H2, which changes spin, 20,000 times too fast. Its 20 activation energies are off by 7 kJ/mol (42%), which missed. In that order CCSD(T), which lacks that Ti case, is off by 6%, 16%, elevenfold, eightfold and 21%. Four more cases have no calculated rate. Nearly all the rates are of silanes and germanes, and none is of Mo, W, Ru, Rh or Ir, nor of an exchange between centres, a silylation, an addition to an oxo or a transfer of O."], "members": [{"member": "MoO2F2 + BCl3 → MoO(BCl2O)ClF2", "note": "Its own record has doubts.", "ωB97M-V": 12.5, "PW6B95-D3(BJ)": 12.7, "PBE0-D3(BJ)": 12.8, "r²SCAN-D4": 8.9}, {"member": "MoO2F2 + CH3OH → MoO(CH3O)(OH)F2", "note": "Its own record has doubts.", "ωB97M-V": 45.6, "PW6B95-D3(BJ)": 44.6, "PBE0-D3(BJ)": 38.1, "r²SCAN-D4": 23.0}, {"member": "MoO2F2 + H2 → MoH(O)(OH)F2", "note": "Its own record has doubts.", "ωB97M-V": 158.5, "PW6B95-D3(BJ)": 160.1, "PBE0-D3(BJ)": 146.9, "r²SCAN-D4": 148.0}, {"member": "MoO2F2 + H2O → MoO(OH)2F2", "note": "Its own record has doubts.", "ωB97M-V": 58.0, "PW6B95-D3(BJ)": 58.9, "PBE0-D3(BJ)": 51.5, "r²SCAN-D4": 37.8}, {"member": "MoO2F2 + HCl → MoO(OH)ClF2", "note": "Its own record has doubts.", "ωB97M-V": 53.3, "PW6B95-D3(BJ)": 53.3, "PBE0-D3(BJ)": 42.8, "r²SCAN-D4": 32.6}, {"member": "MoO2F2 + HI → MoO(OH)F2I", "note": "Its own record has doubts.", "ωB97M-V": 59.4, "PW6B95-D3(BJ)": 54.7, "PBE0-D3(BJ)": 43.2, "r²SCAN-D4": 35.4}, {"member": "MoO2F2 + N2H4 → MoO(NH2NH)(OH)F2", "note": "Its own record has doubts.", "ωB97M-V": 55.6, "PW6B95-D3(BJ)": 51.7, "PBE0-D3(BJ)": 44.9, "r²SCAN-D4": 31.1}, {"member": "MoO2F2 + Si2H6 → MoO(SiH3O)(SiH3)F2", "note": "Its own record has doubts.", "ωB97M-V": 111.3, "PW6B95-D3(BJ)": 100.3, "PBE0-D3(BJ)": 104.5, "r²SCAN-D4": 106.2}, {"member": "MoO2F2 + SiH2Cl2 → MoO(SiH2ClO)ClF2", "note": "Its own record has doubts.", "ωB97M-V": 54.8, "PW6B95-D3(BJ)": 47.9, "PBE0-D3(BJ)": 49.4, "r²SCAN-D4": 44.0}, {"member": "MoO2F2 + SiH4 → MoH(O)(SiH3O)F2", "note": "Its own record has doubts.", "ωB97M-V": 72.9, "PW6B95-D3(BJ)": 66.2, "PBE0-D3(BJ)": 64.2, "r²SCAN-D4": 63.8}, {"member": "MoO2F2 + SiH4 → MoO(SiH3)(OH)F2", "note": "Its own record has doubts.", "ωB97M-V": 166.6, "PW6B95-D3(BJ)": 159.9, "PBE0-D3(BJ)": 148.0, "r²SCAN-D4": 150.8}], "agreement": {"margin": 4.0, "all methods": {"on_each_member's_sign": {"agree": 11, "disagree": 0}, "on_each_pair's_order": {"agree": 44, "disagree": 3, "too_close_to_tell": 8}}, "PW6B95-D3(BJ) against ωB97M-V": {"on_each_member's_sign": {"agree": 11, "disagree": 0}, "on_each_pair's_order": {"agree": 45, "disagree": 0, "too_close_to_tell": 10}, "mean_difference": -3.47, "mean_absolute_difference_as_percent_of_the_mean_size": 5.1, "mean_absolute_difference_in_changes_between_members_as_percent_of_their_mean_size": 9.2}, "PBE0-D3(BJ) against ωB97M-V": {"on_each_member's_sign": {"agree": 11, "disagree": 0}, "on_each_pair's_order": {"agree": 45, "disagree": 1, "too_close_to_tell": 9}, "mean_difference": -9.29, "mean_absolute_difference_as_percent_of_the_mean_size": 12.1, "mean_absolute_difference_in_changes_between_members_as_percent_of_their_mean_size": 11.4}, "r²SCAN-D4 against ωB97M-V": {"on_each_member's_sign": {"agree": 11, "disagree": 0}, "on_each_pair's_order": {"agree": 45, "disagree": 1, "too_close_to_tell": 9}, "mean_difference": -15.2, "mean_absolute_difference_as_percent_of_the_mean_size": 19.7, "mean_absolute_difference_in_changes_between_members_as_percent_of_their_mean_size": 17.4}}}]}